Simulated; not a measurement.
{"formula": "La8Pd4O21", "space_group": "P6_3cm", "property": "Bader charges", "method": {"name": "r²SCAN, with Bader's analysis of the density", "program": "our DFT code", "known_error": "In our tests on over 100 crystals, our DFT code's and VASP's mean charges of an element differed by 0.01 e in the median, and by about 0.3 e at most, in perchlorates, where our DFT code's match a calculation with all the electrons."}, "notes": ["Sites are numbered by element in the order of the structure's list, and are given only where an element's atoms differ by 0.05 e or more.", "A Bader charge is not an oxidation state: in a salt it's usually smaller, and in an alloy it also counts how the atoms share the space.", "Our own script averages the atoms' charges, and gives any maximum of the density on a bond between two like atoms of a non-metal or metalloid to those atoms.", "Electrons between the atoms, as in an electride, count as an atom's unless the density has a maximum there.", "The remaining notes are on the crystal's structure and ground state.", "Without a U, r²SCAN can turn an insulating oxide or halide with moments into a metal.", "r²SCAN can give a metal moments that are too large, or that the real one lacks, and can choose the wrong order."], "structure": {"cell": {"a": 9.882, "c": 10.836}, "sites": [["La", "4b", "1/3", "2/3", 0], ["La", "6c", 0.2401, 0, 0.1565], ["La", "6c", 0.3988, 0, 0.7923], ["Pd", "2a", 0, 0, 0.3898], ["Pd", "6c", 0.3565, 0, 0.4851], ["O", "6c", 0.1545, 0, 0.5079], ["O", "6c", 0.1587, 0, 0.7788], ["O", "6c", 0.442, 0, 0.0073], ["O", "12d", 0.1588, 0.4558, 0.3493], ["O", "12d", 0.1638, 0.4373, 0.617]], "relaxed_in": "r²SCAN", "starting_structure": "a guess, made by putting other elements into another crystal's structure, and relaxing or resizing it with learned potentials"}, "values": {"mean_charges_e": {"La": 2.17, "Pd": 1.49, "O": -1.11}, "charges_of_unlike_sites_e": {"Pd1": 1.57, "Pd2": 1.46, "O1": -0.98, "O2": -1.13, "O3": -1.14, "O4": -1.14, "O5": -1.13}, "mean_basin_volumes_Å3": {"La": 18.0, "Pd": 10.8, "O": 12.9}}, "ground_state": {"method": "r²SCAN", "program": "our DFT code", "energy_above_hull_meV_per_atom": 10, "magnetic_order": "ferromagnetic"}, "notes_on_the_results": {"notes": ["The remaining notes are on the crystal's structure and ground state.", "The ground state's Fermi level lies about 0.1 eV below a gap of about 1.7 eV, with 4 holes between them for every 66 atoms."]}, "run_times": {"this_property": ["Our DFT code, r²SCAN single point with Bader charges (66 atoms, 5×5×5 k-mesh, spin-polarised): 4.0 min on 16 vCPUs (AMD EPYC)."]}}